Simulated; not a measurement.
{"property": "binding of a point defect to a dislocation", "host": "Ta", "host_structure": "bcc", "dislocation": "1/2⟨111⟩ 71° mixed dislocation", "burgers_vector": "1/2⟨111⟩, 2.84 Å long", "line": "⟨111⟩", "glide_plane": "{110}", "defect": "Ni in place of Ta", "series": ["Substitutes for Ta, and its vacancy, at the 1/2⟨111⟩ 71° mixed dislocation in Ta, by defect", "Ni in place of Ta at the dislocations of Ta, by dislocation", "Substitutional Ni at the 1/2⟨111⟩ 71° mixed dislocation in bcc elements, by host"], "definition": "The defect's energy in the perfect crystal less that at its best place found at the core, each over the same cell without it, so that a positive value means attraction. The defect is defined by the atoms added and removed, and may take any shape.", "cell": "A periodic cell of 414 atoms, 8.5 Å long along the line, has two straight dislocations of opposite sign. Each lies 19 Å from the nearest other, and the cell was strained to cancel its mean normal stresses across the line, which leaves shear stresses of up to 0.2 GPa. One dislocation takes the defect.", "method": "Plane-wave PAW DFT in our DFT code, at 0 K, with no vibrations or spin–orbit coupling. Every run has a cutoff of 330 eV (the middle of its fade, and below the program's default for many elements), with our DFT code's larger frozen core for Ta, and Gaussian smearing of 0.25 eV. PBEsol relaxed the structures, at its own lattice. The values in r²SCAN and RPBE are single points on those, scaled to each one's own volume. Each supercell's energy follows our DFT code's search for lower electronic states, magnetic ones included. The reference is a perfect supercell of 216 atoms with the same length along the line. Forces are under 0.02 eV/Å, with the atoms over 11 Å across the line from the defect held, on a 1×1×2 k-mesh that is shifted by a quarter step. Half-shifted meshes of 2×2×7 and 3×3×7 in the two cells, run from the same moments with no new search, change PBEsol's binding by +0.00 eV, which is added to each method's value. They also decide between places within 0.08 eV.", "search": "At the core the learned potential PET-OMat made 33 relaxations, from unlike sites and from random leaps. DFT relaxed 5 structures: the lowest of those and some sites picked for their strain or bonding. The perfect crystal was searched likewise, with 1 in DFT.", "known_errors": "This kind of calculation narrowly missed its check against measurements. r²SCAN gave 9 of 13 bindings within a factor of 1.5 (median error 18%), while H in Al, N in Fe, O in Ta and Ag in Al were 36 to 70% too weak. Differences between like cases had 13 of 16 signs right, but a median error of 53%, where 50% was allowed. That covers only the hosts Al, Fe, Ni, Cu, Ag, Ta and W. In a test with embedded-atom potentials, this cell bound a vacancy 14% more strongly in W and 15% more strongly in Fe than a cell over twice as wide. In 5 DFT repeats, a line at least half as long again changed the binding by 0.015 eV (3%) on average. In 11 random cases, a search twice as wide and from another seed changed none by over 0.03 eV (3%). On nine bindings in Al, Cu, Mo and W, eight of them in smaller cells, r²SCAN in VASP differed by 0.012 eV (2%) on average, and by at most 0.035 eV (9%). On 27 in Al, Nb and Ta it differed by 0.029 eV (4%) on average, and most for Fe, whose moments differed too: by 0.12 eV (14%) in Ta, and by 0.23 eV in Nb, where our DFT code found no binding. In 58 tests of r²SCAN, PBEsol and RPBE on small cells, these settings gave forces within 0.5% of those at 600 eV with the default cores.", "binding_energy_eV": {"PBEsol": 0.95, "r²SCAN": 1.04, "RPBE": 0.92}, "agreement": "All find attraction. They span 0.12 eV, or 12% of their mean size.", "by_place": {"about": "PBEsol's binding at each unlike place that it relaxed, on the relaxations' mesh, plus the finer meshes' change of the best place's binding. So the other rows can be 0.1 eV off.", "columns": ["x from the core's middle (Å)", "y", "the clean site's volume (% over the crystal's)", "nearest atoms", "binding (eV)"], "rows": [[-1.2, -0.8, -4.4, "10 Ta at 2.47–3.07 Å", 0.95], [1.3, -0.8, -4.3, "11 Ta at 2.48–3.09 Å", 0.95], [-3.8, -0.7, -1.4, "10 Ta at 2.48–3.08 Å", 0.54], [-2.6, -12.3, -0.2, "14 Ta at 2.77–3.29 Å", 0.03, "between the dislocations"], [-1.5, 2.0, 9.8, "11 Ta at 2.64–3.28 Å", -0.4]]}, "structures_in_PBEsol": {"about": "Of the main states. Atoms are given in Å from the guest, with z along the line, and at the core y normal to {110}. The crystal's nearest neighbours are 2.84 Å apart. A Löwdin charge depends on its basis, and suits only a comparison of the two places.", "clean_core": {"atoms_unlike_the_crystal's_by_common_neighbour_analysis_in_2.84_ang_of_line": {"other": 4}}, "at_the_core": {"ang_from_the_core's_middle": 1.5, "side": "the extra half-plane's (compressed)", "clean_site's_Voronoi_volume_percent_over_the_crystal's": -4.4, "nearest_atoms": "10 Ta at 2.47–3.07 Å", "ang_off_its_site": 0.23, "host_atoms_that_moved_over_0.3_bonds": 0, "Lowdin_charge_e": 0.5, "moment_added_to_the_cell_muB": 0.0, "atoms": ["Ni 0.00 0.00 0.00", "Ta -2.28 0.41 -0.87", "Ta 2.27 0.30 0.94", "Ta -1.27 -2.08 1.00", "Ta 1.23 -2.16 -0.93", "Ta 0.04 0.17 2.77", "Ta 0.03 0.16 -2.83", "Ta -0.22 2.59 1.28", "Ta 2.36 0.28 -1.80", "Ta -0.14 2.60 -1.49", "Ta -2.37 0.41 1.92", "Ta -1.31 -2.13 -1.84", "Ta 1.28 -2.20 1.90", "Ta 2.89 2.74 -0.30", "Ta -3.15 2.81 0.27", "Ta -3.79 -1.91 0.09"]}, "in_the_perfect_crystal": {"nearest_atoms": "14 Ta at 2.79–3.29 Å", "ang_off_its_site": 0.0, "host_atoms_that_moved_over_0.3_bonds": 0, "Lowdin_charge_e": 0.5, "moment_added_to_the_cell_muB": 0.0, "atoms": ["Ni 0.00 0.00 0.00", "Ta -1.32 2.28 0.93", "Ta 2.64 0.00 0.94", "Ta 1.32 2.28 -0.94", "Ta -2.64 0.00 -0.94", "Ta 1.32 -2.28 -0.94", "Ta -1.32 -2.28 0.94", "Ta 0.00 0.00 2.81", "Ta 0.00 0.00 -2.81", "Ta 1.34 2.32 1.90", "Ta -1.34 -2.32 -1.90", "Ta -1.34 2.32 -1.90", "Ta 1.34 -2.32 1.90", "Ta -2.68 0.00 1.90", "Ta 2.68 0.00 -1.91"]}}, "run_times": ["PBEsol relaxation of the host alone in the dipole's cell, with a search for lower electronic states, in our DFT code (414 atoms): 94 s on one H200.", "a search of a defect's sites and shapes, with the learned potential PET-OMat, 2 runs (216 to 414 atoms): 63 to 76 s each on 16 vCPUs (AMD EPYC).", "PBEsol relaxation of the defect in the dipole's cell, with a search for lower electronic states, in our DFT code, 5 runs (414 atoms): 88 to 93 s each on one H100.", "PBEsol single point of the host alone in the dipole's cell, on a finer mesh, in our DFT code (414 atoms): 33 s on one H200.", "PBEsol single point of the defect in the dipole's cell, on a finer mesh, in our DFT code, 2 runs (414 atoms): 31 to 32 s each on one H100.", "r²SCAN single point of the defect in the dipole's cell, with a search for lower electronic states, in our DFT code (414 atoms): 128 s on one H100.", "r²SCAN single point of the host alone in the dipole's cell, with a search for lower electronic states, in our DFT code (414 atoms): 128 s on one H100.", "RPBE single point of the defect in the dipole's cell, with a search for lower electronic states, in our DFT code (414 atoms): 72 s on one H100.", "RPBE single point of the host alone in the dipole's cell, with a search for lower electronic states, in our DFT code (414 atoms): 69 s on one H200.", "PBEsol relaxation of the host alone in the perfect supercell, with a search for lower electronic states, in our DFT code (216 atoms): 680 s on 16 vCPUs (AMD EPYC).", "PBEsol relaxation of the defect in the perfect supercell, with a search for lower electronic states, in our DFT code (216 atoms): 29 s on one H100.", "PBEsol single point of the host alone in the perfect supercell, on a finer mesh, in our DFT code (216 atoms): 20 s on one H200.", "PBEsol single point of the defect in the perfect supercell, on a finer mesh, in our DFT code (216 atoms): 20 s on one H100.", "r²SCAN single point of the defect in the perfect supercell, with a search for lower electronic states, in our DFT code (216 atoms): 45 s on one H100.", "r²SCAN single point of the host alone in the perfect supercell, with a search for lower electronic states, in our DFT code (216 atoms): 1,587 s on 16 vCPUs (AMD EPYC).", "RPBE single point of the defect in the perfect supercell, with a search for lower electronic states, in our DFT code (216 atoms): 26 s on one H100.", "RPBE single point of the host alone in the perfect supercell, with a search for lower electronic states, in our DFT code (216 atoms): 688 s on 16 vCPUs (AMD EPYC)."]}